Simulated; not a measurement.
{"formula": "WSb2O6", "space_group": "Aea2", "property": "Bader charges", "method": {"name": "r²SCAN, with Bader's analysis of the density", "program": "our DFT code", "known_error": "In our tests on over 100 crystals, our DFT code's and VASP's mean charges of an element differed by 0.01 e in the median, and by about 0.3 e at most, in perchlorates, where our DFT code's match a calculation with all the electrons."}, "notes": ["Sites are numbered by element in the order of the structure's list, and are given only where an element's atoms differ by 0.05 e or more.", "A Bader charge is not an oxidation state: in a salt it's usually smaller, and in an alloy it also counts how the atoms share the space.", "Our own script averages the atoms' charges, and gives any maximum of the density on a bond between two like atoms of a non-metal or metalloid to those atoms.", "The values leave out spin–orbit coupling.", "The remaining notes are on the crystal's structure and ground state.", "The gap in r²SCAN is typically 20 to 30% too narrow, by our tests."], "caution": "The crystal's structure or ground state is in some doubt; see the notes after the results.", "values": {"mean_charges_e": {"W": 3.14, "Sb": 2.02, "O": -1.2}, "charges_of_unlike_sites_e": {"O1": -1.21, "O2": -1.28, "O3": -1.1}, "mean_basin_volumes_Å3": {"W": 8.9, "Sb": 19.1, "O": 13.5}}, "structure": {"cell": {"a": 5.105, "b": 18.232, "c": 5.513}, "sites": [["W", "4a", 0, 0, 0], ["Sb", "8b", 0.0586, 0.1672, 0.466], ["O", "8b", 0.1439, 0.0938, 0.0595], ["O", "8b", 0.1773, 0.2197, 0.7678], ["O", "8b", 0.2471, 0.4708, 0.2899]], "relaxed_in": "r²SCAN", "starting_structure": "a guess, made by putting other elements into another crystal's structure, and relaxing or resizing it with learned potentials"}, "ground_state": {"method": "r²SCAN", "program": "our DFT code", "energy_above_hull_meV_per_atom": 23, "magnetic_order": "none"}, "notes_on_the_results": {"notes": ["The remaining notes are on the crystal's structure and ground state.", "The crystal lies 23 meV per atom above another structure of this formula, in space group P-1."]}, "run_times": {"this_property": ["Our DFT code, r²SCAN single point with Bader charges (18 atoms, 168 k-points): 49 s on 4 vCPUs (AMD EPYC)."]}}